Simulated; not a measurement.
{"formula": "ScMg3Pd2", "space_group": "Fd-3m", "property": "orbital make-up of the electronic states", "method": {"name": "r²SCAN, with Löwdin's projections of the states", "program": "our DFT code", "known_error": "In our tests on 61 crystals, our DFT code and VASP agreed within 0.05 eV on a centre and 1 point on a share nine times in ten, but another choice of orbitals often changes a share by 10 to 60% of itself, and typically moves a centre by 0.1 eV, or by 0.3 for an early metal's d and 0.7 for a metal's p."}, "notes": ["Our DFT code projects the states on free atoms' orbitals, made orthogonal by Löwdin's method, and our own script averages over energy, so counts and shares are approximate.", "A shell's centre is the mean energy of the middle 80% of its filled states, over all its element's atoms, and its marks are the means around their 10% and 90% points. Its count includes its share of the bonds, so a formally empty shell has one too.", "Energies are from the Fermi level, and states are counted down to −12 eV, or −17 for Sc 3d. A shell may have gaps between its marks, so its centre is a mean and needn't be a level. Weight in a distant band can pull a mark far out, and the centre too.", "Densities of states are of both spins, and are converged to about 5%, except beside narrow peaks and in dips. Those at the Fermi level are averaged over about 0.1 eV, so beside a steep edge they take in its tail.", "The d shell of Sc is wide enough to take in part of the neighbours' states, so its weight in the filled states and at the Fermi level can be too high."], "caution": "Some of these results are doubtful; see the notes after them.", "structure": {"origin_choice": 2, "cell": {"a": 12.214}, "sites": [["Sc", "16c", 0, 0, 0], ["Mg", "48f", 0.436, 0.125, 0.125], ["Pd", "32e", 0.2162, 0.2162, 0.2162]], "relaxed_in": "r²SCAN", "starting_structure": "a guess, made by putting other elements into another crystal's structure, and relaxing or resizing it with learned potentials"}, "values": {"filled_shells": {"Sc 3d": {"electrons_per_atom": 1.9, "centre_eV": -2.29, "lower_mark_eV": -4.3, "upper_mark_eV": -0.2}, "Pd 4d": {"electrons_per_atom": 9.5, "centre_eV": -3.45, "lower_mark_eV": -4.3, "upper_mark_eV": -2.6}}, "states_at_the_fermi_level_per_eV_per_atom": 0.66, "mean_states_per_eV_per_atom_in_ranges_from_the_fermi_level": {"−1.5 to 0 eV": 0.4, "−0.3 to 0 eV": 0.53, "0 to 0.3 eV": 0.53, "0 to 1.5 eV": 0.42}, "shares_at_the_fermi_level_percent": {"Sc 3d": 32, "Pd 4d": 8, "the rest": 59}, "states_at_the_fermi_level_per_eV_per_atom_of_its_element": {"Sc 3d": 1.28, "Pd 4d": 0.17}}, "ground_state": {"method": "r²SCAN", "program": "our DFT code", "energy_above_hull_meV_per_atom": 0, "magnetic_order": "none"}, "notes_on_the_results": {"notes": ["Within 1.5 eV of the Fermi level the density of states, per eV and atom and averaged over about 0.1 eV, is highest (0.66) at the Fermi level. It stays above half of that from −1.23 to +0.47 eV. Within 1.5 eV of the Fermi level it is lowest (0.22) at +0.75 eV.", "The rest of the states lies in shells that aren't named, such as most elements' outer s, or in no orbital, as between the atoms. At the Fermi level it is so large that the named shells are a poor description. Most metals' empty p shells aren't projected on, so their neighbours' counts and shares take in part of that weight.", "The remaining notes are on the crystal's structure and ground state.", "Learned potentials relaxed some other structures of this formula and put them higher, and DFT didn't calculate them, so one may still be lower."]}, "run_times": {"this_property": ["Our DFT code, r²SCAN single point with density of states (24 atoms, 5×5×5 k-mesh, 10×10×10 k-mesh for the density of states): 36 s on 16 vCPUs (AMD EPYC)."]}}